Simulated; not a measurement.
{"series": "Ordered monolayers: R = dodecyl; bare Cu(110); 3.72 molecules per nm²", "what_changes": "the head", "about": "These values are gathered from the members' own records, and the series may have further members that aren't given here. A pair of members is compared in the methods that have both. The methods disagree on it if two put it in opposite orders, each by more than any stated margin, and it's otherwise too close to tell if one is within that margin. Signs are counted likewise. A percentage is null where the mean size is within the margin. Agreement between methods doesn't show that they're right.", "quantities": [{"quantity": "the energy of the equation, per molecule, in eV", "methods_and_checks": ["Plane-wave PAW DFT in VASP 6.6.1, at 0 K with no vibrations. rev-vdW-DF2 relaxed the structures, and r²SCAN+rVV10, optB88-vdW and BEEF-vdW are single points on those. This slab is thin: in single points with six more planes, two layers bound about 0.05 eV (2 to 5%) more weakly, and their changes of work function were up to 0.1 eV more negative, which is a third of the smaller. These calculations missed our marks against measured monolayers, as their changes of work function are off by 69 to 87%, mostly too negative, and their energies are unchecked. A second, harder search of 55 random layers found a packing over 0.1 eV lower for 3 of them, by up to 0.3 eV (16%). It moved their changes of work function, which depend strongly on the packing, by about 0.14 eV (12%) on average, and by up to 1.6 eV."], "members": [{"member": "R–COOH → RCOO* + ½ H₂", "rev-vdW-DF2": -2.07, "r²SCAN+rVV10": -2.35, "optB88-vdW": -2.54, "BEEF-vdW": -1.75}, {"member": "R–PO(OH)₂ → RPO₃H* + ½ H₂", "rev-vdW-DF2": -2.83, "r²SCAN+rVV10": -3.24, "optB88-vdW": -3.34, "BEEF-vdW": -2.12}, {"member": "R–SH → RS* + ½ H₂", "rev-vdW-DF2": -2.31, "r²SCAN+rVV10": -2.58, "optB88-vdW": -2.69, "BEEF-vdW": -1.67}], "agreement": {"margin": 0.1, "all methods": {"on_each_member's_sign": {"agree": 3, "disagree": 0}, "on_each_pair's_order": {"agree": 2, "disagree": 0, "too_close_to_tell": 1}}, "r²SCAN+rVV10 against rev-vdW-DF2": {"on_each_member's_sign": {"agree": 3, "disagree": 0}, "on_each_pair's_order": {"agree": 3, "disagree": 0}, "mean_difference": -0.32, "mean_absolute_difference_as_percent_of_the_mean_size": 13.3, "mean_absolute_difference_in_changes_between_members_as_percent_of_their_mean_size": 18.4}, "optB88-vdW against rev-vdW-DF2": {"on_each_member's_sign": {"agree": 3, "disagree": 0}, "on_each_pair's_order": {"agree": 3, "disagree": 0}, "mean_difference": -0.453, "mean_absolute_difference_as_percent_of_the_mean_size": 18.9, "mean_absolute_difference_in_changes_between_members_as_percent_of_their_mean_size": 17.1}, "BEEF-vdW against rev-vdW-DF2": {"on_each_member's_sign": {"agree": 3, "disagree": 0}, "on_each_pair's_order": {"agree": 2, "disagree": 0, "too_close_to_tell": 1}, "mean_difference": 0.557, "mean_absolute_difference_as_percent_of_the_mean_size": 23.2, "mean_absolute_difference_in_changes_between_members_as_percent_of_their_mean_size": 51.3}}}, {"quantity": "the change of work function, in eV", "methods_and_checks": ["Plane-wave PAW DFT in VASP 6.6.1, at 0 K with no vibrations. rev-vdW-DF2 relaxed the structures, and r²SCAN+rVV10, optB88-vdW and BEEF-vdW are single points on those. This slab is thin: in single points with six more planes, two layers bound about 0.05 eV (2 to 5%) more weakly, and their changes of work function were up to 0.1 eV more negative, which is a third of the smaller. These calculations missed our marks against measured monolayers, as their changes of work function are off by 69 to 87%, mostly too negative, and their energies are unchecked. A second, harder search of 55 random layers found a packing over 0.1 eV lower for 3 of them, by up to 0.3 eV (16%). It moved their changes of work function, which depend strongly on the packing, by about 0.14 eV (12%) on average, and by up to 1.6 eV."], "members": [{"member": "R–COOH → RCOO* + ½ H₂", "rev-vdW-DF2": -0.31, "r²SCAN+rVV10": -0.28, "optB88-vdW": -0.28, "BEEF-vdW": -0.14}, {"member": "R–PO(OH)₂ → RPO₃H* + ½ H₂", "rev-vdW-DF2": -0.69, "r²SCAN+rVV10": -0.65, "optB88-vdW": -0.68, "BEEF-vdW": -0.55}, {"member": "R–SH → RS* + ½ H₂", "rev-vdW-DF2": -0.78, "r²SCAN+rVV10": -0.76, "optB88-vdW": -0.74, "BEEF-vdW": -0.64}], "agreement": {"margin": 0.3, "all methods": {"on_each_member's_sign": {"agree": 2, "disagree": 0, "too_close_to_tell": 1}, "on_each_pair's_order": {"agree": 2, "disagree": 0, "too_close_to_tell": 1}}, "r²SCAN+rVV10 against rev-vdW-DF2": {"on_each_member's_sign": {"agree": 2, "disagree": 0, "too_close_to_tell": 1}, "on_each_pair's_order": {"agree": 2, "disagree": 0, "too_close_to_tell": 1}, "mean_difference": 0.03, "mean_absolute_difference_as_percent_of_the_mean_size": 5.1, "mean_absolute_difference_in_changes_between_members_as_percent_of_their_mean_size": 4.3}, "optB88-vdW against rev-vdW-DF2": {"on_each_member's_sign": {"agree": 2, "disagree": 0, "too_close_to_tell": 1}, "on_each_pair's_order": {"agree": 2, "disagree": 0, "too_close_to_tell": 1}, "mean_difference": 0.0267, "mean_absolute_difference_as_percent_of_the_mean_size": 4.5, "mean_absolute_difference_in_changes_between_members_as_percent_of_their_mean_size": 6.4}, "BEEF-vdW against rev-vdW-DF2": {"on_each_member's_sign": {"agree": 2, "disagree": 0, "too_close_to_tell": 1}, "on_each_pair's_order": {"agree": 2, "disagree": 0, "too_close_to_tell": 1}, "mean_difference": 0.15, "mean_absolute_difference_as_percent_of_the_mean_size": 25.3, "mean_absolute_difference_in_changes_between_members_as_percent_of_their_mean_size": 6.4}}}]}